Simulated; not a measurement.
{"material": "F-43m TaRuSb(110) on Fd-3m La₂Zr₂O₇(110)", "family": "junctions of semiconductors and insulators", "design": {"substrate": "La2Zr2O7", "film": "TaRuSb", "fit": 1}, "method": "One abrupt interface between two stoichiometric slabs in vacuum, at 0 K, with the film strained to the substrate. Indices are on the axes of each space group's standard setting. Each crystal was relaxed beforehand in r²SCAN+rVV10 in VASP. The learned potential PET-MAD ranked its faces and endings, and with D3 chose the arrangement, and but for magnetic metals and some other magnets set the film's thinning and inner displacements and each slab's far face, which DFT holds as they are. r²SCAN+rVV10 in our DFT code (PAW, 480 eV, dipole correction) relaxed up to 6 Å on each side of the interface, and the same atoms of each slab alone, for up to three pairs of endings. The values are those of the pair with the highest work of separation less the cost of its two cuts, which is the potential's less what the bare slabs gain in DFT. Band edges are those of the unstrained bulk crystals in HSE06, plus any spin–orbit shift from r²SCAN in VASP, lined up by the atoms' potentials in each slab's middle, and followed to the interface along any field there.", "check_against_measurements": {"summary": "The valence offsets were compared with published measurements on 103 pairs, whatever face was measured, and the conduction offsets on 40, many of them derived from measured gaps. They were 0.91 and 0.93 eV off (root mean square). Half of the valence offsets were within 0.38 eV, but 19 missed by over 1 eV, and the worst by 3.9 eV. Sorted afterwards, those with a face that is said to be made neutral by a partly filled plane, or with a warning of a field, did no better than predicting no change, and those with a gap of over 6 eV were about 1.2 eV off. The work and the dipole are unchecked. About a fifth of the library was added after this comparison: most of its magnets, ordered alloys and semimetals, every crystal of over 24 atoms, and those with Pr, Nd or a noble gas.", "properties": {"valence offset": {"bar": "missed, with a mean error in a change of 0.92 eV, against a bar of 0.35 and 1.76 for predicting no change", "least_change_taken_as_resolved": "0.95 eV"}, "conduction offset": {"bar": "missed, with a mean error in a change of 0.70 eV, against a bar of 0.35 and 1.42 for predicting no change", "least_change_taken_as_resolved": "0.95 eV"}}}, "known_limit": "Our DFT code often warns that a k-mesh, which is shifted off Γ, lacks the crystal's symmetry. For 107 bulk crystals with that warning, the HSE06 gaps were within 0.1 eV of VASP's. Its effect on the slabs is untested.", "warnings": ["Nothing tests how far the two crystals would react in time, or whether this interface could be grown. Other faces, endings or oxygen contents can give very different values."], "caution": "Some of these results are doubtful; see the notes after them.", "substrate": {"formula": "La2Zr2O7", "space_group": "Fd-3m", "lattice_lengths_A": [10.784, 10.784, 10.784], "face": "(110)", "cells_in_the_ending": 1, "outer_planes_before_relaxing": "O₂, LaZr at 0.3 Å, O₂ at 0.7 Å, La₂Zr₂O₆ at 2.2 Å (the cut goes through a plane of O₄, and leaves it partly filled, with O₂)", "on_the_relaxed_bare_face": "each element's outermost atom lies at a depth of 0.0 Å for O, 0.2 Å for La and 0.3 Å for Zr", "hse06_gap_eV": 5.55, "r2scan_rvv10_gap_without_spin_orbit_coupling_eV": 4.49, "spin_orbit_coupling_included": true, "bare_ionisation_energy_eV": 6.65, "bare_electron_affinity_eV": 1.1}, "film": {"formula": "TaRuSb", "space_group": "F-43m", "lattice_lengths_A": [6.141, 6.141, 6.141], "face": "(110)", "cells_in_the_ending": 1, "outer_planes_before_relaxing": "TaRuSb, TaRuSb at 2.2 Å", "on_the_relaxed_bare_face": "each element's outermost atom lies at a depth of 0.0 Å for Sb, 0.3 Å for Ru and 0.4 Å for Ta", "note": "The lattice lengths are the unstrained crystal's, and the bare levels the strained film's.", "hse06_gap_eV": 1.25, "r2scan_rvv10_gap_without_spin_orbit_coupling_eV": 0.86, "spin_orbit_coupling_included": true, "bare_ionisation_energy_eV": 4.8, "bare_electron_affinity_eV": 3.55}, "fit": "3 cells of TaRuSb(110) on 1 of La₂Zr₂O₇(110), with [1-1-2] along [1-10], in 82.2 Å² and 209 atoms; the film is strained by +1.4% and +1.4% in the plane and −1.4% along its normal", "values": {"valence_offset_eV": 3.37, "conduction_offset_eV": -0.93, "work_of_separation_J_per_m2": 1.2, "shortest_distance_across_A": 1.92, "interface_dipole_eV": 1.52, "alignment": "straddling (type I), with the lower conduction edge in TaRuSb and the higher valence edge in TaRuSb"}, "standard_errors": {}, "definitions": {"valence_offset_eV": "The film's valence edge less the substrate's.", "conduction_offset_eV": "The film's conduction edge less the substrate's.", "work_of_separation_J_per_m2": "The energy to part the interface into two relaxed slabs, with the film still strained.", "shortest_distance_across_A": "The shortest distance between an atom of the substrate and one of the film.", "interface_dipole_eV": "How far joining raises the film's levels against the substrate's, from where a common vacuum level puts them."}, "search": ["the learned potential PET-MAD, with D3's dispersion, relaxed 32 placings, and has a work of separation of 1.33 J/m² for this one", "La₂Zr₂O₇ ends, before relaxing and in one cell of its face, in O₂, LaZr at 0.3 Å, O₂ at 0.7 Å, La₂Zr₂O₆ at 2.2 Å (the cut goes through a plane of O₄, and leaves it partly filled, with O₂)", "TaRuSb ends, before relaxing and in one cell of its face, in TaRuSb, TaRuSb at 2.2 Å"], "other_endings": [], "bonding": "shortest distance across 1.92 Å (Ta–O, the film's atom first); contacts within 1.17 times their covalent radii and 0.7 Å of both atoms' shortest: Ta–O 2.4 per nm² at 1.92–2.01 Å, Ru–O 1.2 per nm² at 2.26 Å, Ru–Zr 1.2 per nm² at 2.79 Å, Sb–La 2.4 per nm² at 2.97–3.93 Å, Ru–La 2.4 per nm² at 3.66–4.01 Å", "structure": {"cell_A": [[7.625, 0.0, 0.0], [0.0, 10.784, 0.0], [0.0, 0.0, 56.0]], "symbols": "O O La Zr O O La La Zr Zr O O O O O O O O O O La La Zr Zr O O O O La La Zr Zr O O O O O O O O O O La La Zr Zr O O O O La La Zr Zr O O O O O O O O O O La La Zr Zr O O O O La La Zr Zr O O O O O O O O O O La La Zr Zr O O O O La La Zr Zr O O O O O O O O La Zr O O Ta Ru Sb Ta Ru Sb Ta Ru Sb Ta Ru Sb Ta Ru Sb Ta Ru Sb Ta Ru Sb Ta Ru Sb Ta Ru Sb Ta Ru Sb Ta Ru Sb Ta Ru Sb Ta Ru Sb Ta Ru Sb Ta Ru Sb Ta Ru Sb Ta Ru Sb Ta Ru Sb Ta Ru Sb Ta Ru Sb Ta Ru Sb Ta Ru Sb Ta Ru Sb Ta Ru Sb Ta Ru Sb Ta Ru Sb Ta Ru Sb Ta Ru Sb Ta Ru Sb Ta Ru Sb Ta Ru Sb Ta Ru Sb Ta Ru Sb", "substrate_atoms": 110, "positions_from_the_learned_potential_A": [[5.93, 8.13, 6.58], [1.7, 8.14, 6.57], [3.81, 9.62, 6.8], [7.62, 9.26, 6.9], [1.49, 0.01, 7.12], [6.13, 0.01, 7.12], [1.93, 6.74, 8.58], [5.7, 6.74, 8.57], [1.81, 1.2, 8.74], [5.82, 1.2, 8.74], [3.81, 8.34, 8.61], [0.0, 5.55, 8.72], [0.0, 2.13, 8.66], [3.81, 0.68, 8.44], [0.0, 8.57, 8.73], [3.81, 5.23, 8.65], [1.6, 10.75, 10.26], [2.25, 2.71, 10.12], [5.37, 2.71, 10.11], [6.03, 10.75, 10.26], [7.62, 4.05, 10.42], [3.81, 9.31, 10.65], [7.62, 9.36, 10.64], [3.81, 4.12, 10.42], [6.03, 8.11, 10.9], [5.38, 5.39, 10.93], [2.24, 5.39, 10.93], [1.6, 8.11, 10.9], [5.72, 1.35, 12.46], [1.91, 1.35, 12.46], [5.72, 6.74, 12.46], [1.91, 6.74, 12.46], [0.0, 2.7, 12.46], [3.81, 0.0, 12.46], [3.81, 7.63, 12.46], [0.0, 5.85, 12.46], [3.81, 3.16, 12.46], [0.0, 10.32, 12.46], [5.39, 5.39, 14.04], [6.05, 8.09, 14.04], [1.58, 8.09, 14.04], [2.23, 5.39, 14.04], [3.81, 9.44, 14.37], [0.0, 4.04, 14.37], [3.81, 4.04, 14.37], [0.0, 9.44, 14.37], [2.23, 2.7, 14.69], [1.58, 0.0, 14.69], [6.05, 0.0, 14.69], [5.39, 2.7, 14.69], [1.91, 6.74, 16.27], [5.72, 6.74, 16.27], [1.91, 1.35, 16.27], [5.72, 1.35, 16.27], [3.81, 8.09, 16.27], [0.0, 5.39, 16.27], [0.0, 2.23, 16.27], [3.81, 0.46, 16.27], [0.0, 8.55, 16.27], [3.81, 4.93, 16.27], [1.58, 0.0, 17.85], [2.23, 2.7, 17.85], [5.39, 2.7, 17.85], [6.05, 0.0, 17.85], [0.0, 4.04, 18.18], [3.81, 9.44, 18.18], [0.0, 9.44, 18.18], [3.81, 4.04, 18.18], [6.05, 8.09, 18.51], [5.39, 5.39, 18.51], [2.23, 5.39, 18.51], [1.58, 8.09, 18.51], [5.72, 1.35, 20.09], [1.91, 1.35, 20.09], [5.72, 6.74, 20.09], [1.91, 6.74, 20.09], [0.0, 2.7, 20.09], [3.81, 0.0, 20.09], [3.81, 7.63, 20.09], [0.0, 5.85, 20.09], [3.81, 3.16, 20.09], [0.0, 10.32, 20.09], [5.37, 5.43, 21.66], [6.01, 8.14, 21.65], [1.55, 8.23, 21.46], [2.27, 5.46, 21.71], [3.72, 9.21, 21.86], [0.03, 4.14, 22.04], [3.8, 4.13, 22.08], [0.0, 9.38, 21.96], [2.21, 2.76, 22.31], [1.63, 0.03, 22.32], [6.07, 10.76, 22.58], [5.43, 2.74, 22.38], [1.98, 6.36, 24.38], [5.68, 6.67, 23.95], [1.83, 1.37, 23.78], [5.84, 1.44, 23.85], [3.61, 8.04, 23.85], [7.62, 5.49, 23.84], [0.04, 2.29, 23.94], [3.84, 1.07, 24.24], [0.1, 8.44, 23.84], [3.85, 4.98, 23.96], [1.51, 10.68, 25.14], [6.27, 0.39, 25.76], [3.75, 9.75, 25.45], [7.61, 9.41, 25.57], [5.75, 8.44, 25.7], [1.6, 8.13, 26.23], [3.59, 4.1, 49.13], [1.1, 5.03, 49.13], [6.08, 5.85, 49.43], [7.43, 4.11, 47.19], [4.83, 4.97, 47.13], [4.91, 2.33, 47.06], [3.58, 4.09, 44.96], [1.05, 5.0, 44.97], [6.16, 5.91, 45.01], [7.4, 4.1, 42.86], [4.86, 4.99, 42.85], [4.89, 2.31, 42.85], [3.59, 4.1, 40.71], [1.05, 4.99, 40.71], [6.16, 5.91, 40.71], [7.4, 4.1, 38.57], [4.86, 4.99, 38.57], [4.89, 2.31, 38.57], [3.59, 4.1, 36.43], [1.05, 4.99, 36.43], [6.16, 5.91, 36.43], [7.4, 4.1, 34.29], [4.86, 4.99, 34.29], [4.89, 2.31, 34.29], [3.59, 4.1, 32.17], [1.06, 4.99, 32.16], [6.18, 5.88, 32.16], [7.45, 4.1, 29.95], [4.86, 4.98, 30.02], [4.96, 2.33, 30.08], [3.57, 4.09, 27.98], [1.12, 5.02, 27.96], [6.07, 5.73, 27.66], [6.14, 0.51, 49.13], [3.64, 1.43, 49.13], [0.99, 2.26, 49.43], [2.34, 0.52, 47.19], [7.37, 1.38, 47.13], [7.45, 9.52, 47.06], [6.12, 0.49, 44.96], [3.6, 1.4, 44.97], [1.07, 2.31, 45.01], [2.32, 0.5, 42.86], [7.4, 1.4, 42.85], [7.43, 9.5, 42.85], [6.13, 0.5, 40.71], [3.59, 1.4, 40.71], [1.07, 2.31, 40.71], [2.32, 0.5, 38.57], [7.4, 1.4, 38.57], [7.43, 9.5, 38.57], [6.13, 0.5, 36.43], [3.59, 1.4, 36.43], [1.07, 2.31, 36.43], [2.32, 0.5, 34.29], [7.4, 1.4, 34.29], [7.43, 9.5, 34.29], [6.15, 0.5, 32.15], [3.59, 1.41, 32.17], [1.06, 2.33, 32.16], [2.29, 0.6, 30.05], [7.42, 1.4, 30.0], [7.41, 9.53, 29.99], [6.1, 0.58, 27.76], [3.67, 1.52, 28.02], [1.05, 2.28, 27.71], [1.05, 7.69, 49.13], [6.18, 8.62, 49.13], [3.53, 9.45, 49.43], [4.89, 7.71, 47.19], [2.29, 8.56, 47.13], [2.36, 5.92, 47.06], [1.04, 7.68, 44.96], [6.14, 8.59, 44.97], [3.61, 9.5, 45.01], [4.86, 7.69, 42.86], [2.32, 8.59, 42.85], [2.34, 5.91, 42.85], [1.05, 7.69, 40.71], [6.13, 8.59, 40.71], [3.62, 9.5, 40.71], [4.86, 7.69, 38.57], [2.32, 8.59, 38.57], [2.34, 5.91, 38.57], [1.05, 7.69, 36.43], [6.13, 8.59, 36.43], [3.62, 9.5, 36.43], [4.86, 7.69, 34.29], [2.32, 8.59, 34.29], [2.34, 5.91, 34.29], [1.04, 7.69, 32.16], [6.13, 8.58, 32.14], [3.61, 9.51, 32.16], [4.94, 7.62, 30.04], [2.26, 8.56, 30.09], [2.38, 5.92, 30.06], [0.96, 7.57, 27.96], [6.22, 8.56, 27.83], [3.79, 9.66, 28.37]], "relaxed_positions_A": [[5.93, 8.13, 6.58], [1.7, 8.14, 6.57], [3.81, 9.62, 6.8], [7.62, 9.26, 6.9], [1.49, 0.01, 7.12], [6.13, 0.01, 7.12], [1.93, 6.74, 8.58], [5.7, 6.74, 8.57], [1.81, 1.2, 8.74], [5.82, 1.2, 8.74], [3.81, 8.34, 8.61], [0.0, 5.55, 8.72], [0.0, 2.13, 8.66], [3.81, 0.68, 8.44], [0.0, 8.57, 8.73], [3.81, 5.23, 8.65], [1.6, 10.75, 10.26], [2.25, 2.71, 10.12], [5.37, 2.71, 10.11], [6.03, 10.75, 10.26], [7.62, 4.05, 10.42], [3.81, 9.31, 10.65], [7.62, 9.36, 10.64], [3.81, 4.12, 10.42], [6.03, 8.11, 10.9], [5.38, 5.39, 10.93], [2.24, 5.39, 10.93], [1.6, 8.11, 10.9], [5.72, 1.35, 12.46], [1.91, 1.35, 12.46], [5.72, 6.74, 12.46], [1.91, 6.74, 12.46], [0.0, 2.7, 12.46], [3.81, 0.0, 12.46], [3.81, 7.63, 12.46], [0.0, 5.85, 12.46], [3.81, 3.16, 12.46], [0.0, 10.32, 12.46], [5.39, 5.39, 14.04], [6.05, 8.09, 14.04], [1.58, 8.09, 14.04], [2.23, 5.39, 14.04], [3.81, 9.44, 14.37], [0.0, 4.04, 14.37], [3.81, 4.04, 14.37], [0.0, 9.44, 14.37], [2.23, 2.7, 14.69], [1.58, 0.0, 14.69], [6.05, 0.0, 14.69], [5.39, 2.7, 14.69], [1.91, 6.74, 16.27], [5.72, 6.74, 16.27], [1.91, 1.35, 16.27], [5.72, 1.35, 16.27], [3.81, 8.09, 16.27], [0.0, 5.39, 16.27], [0.0, 2.23, 16.27], [3.81, 0.46, 16.27], [0.0, 8.55, 16.27], [3.81, 4.93, 16.27], [1.58, 0.0, 17.85], [2.23, 2.7, 17.85], [5.39, 2.7, 17.85], [6.05, 0.0, 17.85], [0.0, 4.04, 18.18], [3.81, 9.44, 18.18], [0.0, 9.44, 18.18], [3.81, 4.04, 18.18], [6.05, 8.09, 18.51], [5.39, 5.39, 18.51], [2.23, 5.39, 18.51], [1.58, 8.09, 18.51], [5.72, 1.35, 20.09], [1.91, 1.35, 20.09], [5.72, 6.74, 20.09], [1.91, 6.74, 20.09], [0.0, 2.7, 20.09], [3.81, 0.0, 20.09], [3.81, 7.63, 20.09], [0.0, 5.85, 20.09], [3.81, 3.16, 20.09], [0.0, 10.32, 20.09], [5.37, 5.42, 21.65], [6.02, 8.14, 21.65], [1.55, 8.22, 21.46], [2.26, 5.44, 21.69], [3.72, 9.22, 21.88], [0.03, 4.13, 22.05], [3.8, 4.13, 22.08], [0.01, 9.38, 21.99], [2.21, 2.75, 22.29], [1.64, 0.03, 22.29], [6.08, 10.77, 22.58], [5.44, 2.73, 22.36], [1.97, 6.4, 24.35], [5.69, 6.69, 23.96], [1.85, 1.36, 23.77], [5.84, 1.46, 23.86], [3.6, 8.03, 23.83], [7.61, 5.49, 23.84], [0.05, 2.29, 23.92], [3.85, 0.99, 24.19], [0.12, 8.43, 23.85], [3.84, 5.0, 23.94], [1.49, 10.67, 25.12], [6.27, 0.41, 25.79], [3.76, 9.73, 25.45], [7.6, 9.4, 25.61], [5.74, 8.44, 25.65], [1.61, 8.12, 26.26], [3.56, 4.08, 49.19], [1.06, 5.01, 49.19], [6.04, 5.84, 49.49], [7.39, 4.09, 47.26], [4.79, 4.95, 47.19], [4.87, 2.31, 47.12], [3.54, 4.07, 45.02], [1.02, 4.98, 45.03], [6.12, 5.89, 45.07], [7.37, 4.08, 42.92], [4.82, 4.98, 42.91], [4.85, 2.3, 42.91], [3.55, 4.08, 40.77], [1.01, 4.98, 40.77], [6.12, 5.89, 40.77], [7.37, 4.08, 38.63], [4.82, 4.98, 38.63], [4.85, 2.3, 38.63], [3.55, 4.08, 36.49], [1.01, 4.98, 36.49], [6.12, 5.89, 36.49], [7.37, 4.08, 34.35], [4.82, 4.98, 34.35], [4.85, 2.3, 34.35], [3.55, 4.08, 32.22], [1.02, 4.98, 32.21], [6.14, 5.87, 32.22], [7.4, 4.09, 30.0], [4.82, 4.96, 30.07], [4.91, 2.31, 30.13], [3.56, 4.08, 28.0], [1.08, 4.98, 27.99], [6.03, 5.75, 27.76], [6.1, 0.49, 49.19], [3.6, 1.42, 49.19], [0.96, 2.24, 49.49], [2.31, 0.5, 47.26], [7.33, 1.36, 47.19], [7.41, 9.5, 47.12], [6.09, 0.48, 45.02], [3.56, 1.38, 45.03], [1.03, 2.3, 45.07], [2.28, 0.48, 42.92], [7.37, 1.38, 42.91], [7.39, 9.49, 42.91], [6.1, 0.48, 40.77], [3.55, 1.38, 40.77], [1.04, 2.3, 40.77], [2.28, 0.48, 38.63], [7.37, 1.38, 38.63], [7.39, 9.49, 38.63], [6.1, 0.48, 36.49], [3.55, 1.38, 36.49], [1.04, 2.3, 36.49], [2.28, 0.48, 34.35], [7.37, 1.38, 34.35], [7.39, 9.49, 34.35], [6.11, 0.48, 32.19], [3.54, 1.39, 32.23], [1.02, 2.31, 32.22], [2.23, 0.56, 30.1], [7.39, 1.39, 30.06], [7.38, 9.5, 30.02], [6.11, 0.59, 27.79], [3.64, 1.51, 28.06], [1.07, 2.29, 27.82], [1.01, 7.68, 49.19], [6.14, 8.6, 49.19], [3.5, 9.43, 49.49], [4.85, 7.69, 47.26], [2.25, 8.55, 47.19], [2.33, 5.91, 47.12], [1.0, 7.67, 45.02], [6.1, 8.57, 45.03], [3.58, 9.48, 45.07], [4.82, 7.67, 42.92], [2.28, 8.57, 42.91], [2.31, 5.89, 42.91], [1.01, 7.67, 40.77], [6.1, 8.57, 40.77], [3.58, 9.49, 40.77], [4.82, 7.67, 38.63], [2.28, 8.57, 38.63], [2.31, 5.89, 38.63], [1.01, 7.67, 36.49], [6.1, 8.57, 36.49], [3.58, 9.49, 36.49], [4.82, 7.67, 34.35], [2.28, 8.57, 34.35], [2.31, 5.89, 34.35], [1.0, 7.67, 32.2], [6.1, 8.56, 32.19], [3.59, 9.49, 32.22], [4.9, 7.6, 30.06], [2.25, 8.54, 30.11], [2.33, 5.9, 30.09], [0.96, 7.56, 27.97], [6.2, 8.55, 27.86], [3.82, 9.69, 28.42]], "largest_force_eV_per_A": 0.075}, "notes_on_the_results": {"warnings": ["La₂Zr₂O₇'s bare levels, and so the dipole, are those of its partly filled plane, and may be far from a real surface's. So may the line-up, where the crystals hardly bond.", "Alone, the slab of TaRuSb has states deep in its gap, as a face that isn't fully reconstructed does. Its bare levels, the dipole and the work may therefore be far from a real surface's, and so may the line-up where the crystals hardly bond."]}, "run_times": ["structure search with the learned potential PET-MAD and D3 (209 atoms): 548 s on 16 vCPUs (Intel Xeon).", "r²SCAN+rVV10 potentials and edges of a bulk crystal in our DFT code, 2 runs (3 to 22 atoms): 5 to 9 s each on 16 vCPUs (AMD EPYC).", "HSE06 band edges of a bulk crystal in our DFT code (22 atoms): 13 s on 60 vCPUs (AMD EPYC).", "HSE06 band edges of a bulk crystal in our DFT code (3 atoms): 8 s on 16 vCPUs (AMD EPYC).", "r²SCAN+rVV10 relaxation of a slab in our DFT code, 3 runs (99 to 209 atoms): 126 to 1,425 s each on 16 vCPUs (Intel Xeon).", "r²SCAN+rVV10 single point of a slab in our DFT code, 3 runs (99 to 209 atoms): 113 to 983 s each on 16 vCPUs (Intel Xeon)."]}